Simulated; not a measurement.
{"formula": "Y3Pd5Si", "space_group": "Imma", "property": "plasma frequency and Fermi velocity", "method": {"name": "r²SCAN", "program": "The DFT code and BoltzTraP2 26.3.1", "known_error": "In our tests on 28 metals, its plasma frequencies missed the measured ones by 13% in the median and were mostly too high, most of all in the magnets Fe and FeSn, at 1.7 and 2.6 times the measured."}, "notes": ["BoltzTraP2 interpolated the bands from 298 irreducible k-points. The sums over the Fermi surface are at 300 K, without spin–orbit coupling. The plasma frequency is Drude's, unscreened. All electrons are taken to have one mean free path λ, which isn't calculated. Correlations that make electrons heavier are left out."], "values": {"plasma_frequency_eV": 2.9, "rms_fermi_velocity_1e5_m_per_s": 3.91, "resistivity_times_mean_free_path_1e-16_ohm_m2": 24.7, "lowest_plasma_frequency_eV": 2.29, "highest_plasma_frequency_eV": 3.65, "resistivity_times_mean_free_path_along_best_axis_1e-16_ohm_m2": 16.2, "resistivity_times_mean_free_path_along_worst_axis_1e-16_ohm_m2": 38.9}, "structure": {"cell": {"a": 7.282, "b": 12.581, "c": 7.47}, "sites": [["Y", "4e", 0, 0.25, 0.6419], ["Y", "8h", 0, 0.05, 0.2755], ["Pd", "4c", 0.25, 0.25, 0.25], ["Pd", "16j", 0.2044, 0.1069, 0.9382], ["Si", "4e", 0, 0.25, 0.0357]], "relaxed_in": "r²SCAN", "starting_structure": "a guess, made by putting other elements into another crystal's structure, and relaxing or resizing it with learned potentials"}, "ground_state": {"method": "r²SCAN", "program": "dft", "energy_above_hull_meV_per_atom": 0, "magnetic_order": "none"}, "notes_on_the_results": {"notes": ["The plasma frequency is 3.65 eV along a, 2.59 along c and 2.29 along b, with a root mean square of 2.90. On their own k-mesh, these sums have 0.40 states per eV and atom at the Fermi level.", "The resistivity times λ is 16.2 × 10⁻¹⁶ Ω m² along a, 29.5 along c and 38.9 along b, with a harmonic mean of 24.7."]}, "run_times": {"this_property": ["r²SCAN single point with band energies, 5 runs (18 atoms, 128 k-points): from 11 s (bands at 48 k-points) to 53 s (bands at 320 k-points) on 16 vCPUs, summing to 3.0 min.", "BoltzTraP2, band interpolation and Boltzmann transport, 3 runs (18 atoms): from 3 s (8 bands, 48 irreducible k-points) to 4 s (9 bands, 298 irreducible k-points) on 4 vCPUs (AMD EPYC), summing to 10 s.", "Together these used 49 vCPU-minutes."]}}